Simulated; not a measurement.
{"series": "Adsorption of aniline on monoclinic ZrO₂(-111), beyond DFT", "what_changes": "how the surface is ended", "about": "These values are gathered from the members' own records, and the series may have further members that aren't given here. A pair of members is compared in the methods that have both. The methods disagree on it if two put it in opposite orders, each by more than any stated margin, and it's otherwise too close to tell if one is within that margin. Signs are counted likewise. A percentage is null where the mean size is within the margin. Agreement between methods doesn't show that they're right.", "quantities": [{"quantity": "adsorption energy, in eV", "methods_and_checks": ["Plane-wave PAW DFT, with one adsorbate in a periodic slab's cell. A learned potential proposed the poses, r²SCAN+rVV10 relaxed the best, and the other functionals took its lowest structure, which they relaxed again on metals and left as it was elsewhere, so another form may be lower in them. Each value is for the lowest structure found in which the adsorbate stays whole, counted from the clean slab and the free adsorbate, and is negative for binding. A member that reacted in every start, or in effect in its lowest structure, is missing. Reactions weren't searched for and no barrier was calculated, so a member with no remark on a lower product may be only metastable too. Members can also differ in their cell, as each one's coverage shows, and unlike surfaces in their slab's thickness and in how fully they're ended. The methods beyond DFT are single points on r²SCAN+rVV10's structures. The RPA takes the whole slab and PBEsol's orbitals, and rSE adds renormalised single excitations. A CCSD(T)-corrected value is RPA+rSE's on the slab, or failing that r²SCAN+rVV10's, plus CCSD(T)'s difference from it on a capped cluster."], "members": [{"member": "bare monoclinic ZrO₂(-111)", "note": "0.8 per nm²; N bonded to the surface's Zr at 2.48 Å, hydrogen-bonded; in RPA+rSE its class is unchecked against measurements", "RPA+rSE": -1.75, "RPA": -1.56, "r²SCAN+rVV10": -1.69, "rev-vdW-DF2": -1.46, "RPBE-D3": -1.48, "HSE06-D3": -1.84, "ωB97M-V": -1.86}, {"member": "hydroxylated monoclinic ZrO₂(-111), with 4.5 bridging OH per nm²", "note": "0.8 per nm²; N bonded to the surface's Zr at 2.44 Å, hydrogen-bonded, with 1 Zr–O bond of the slab opened; in r²SCAN+rVV10 its class is unchecked against measurements; in RPA+rSE its class is unchecked against measurements", "RPA+rSE": -1.39, "RPA": -1.34, "r²SCAN+rVV10": -1.47, "rev-vdW-DF2": -1.28, "RPBE-D3": -1.35, "HSE06-D3": -1.72, "ωB97M-V": -1.59}], "agreement": {"margin": 0.05, "all methods": {"on_each_member's_sign": {"agree": 2, "disagree": 0}, "on_each_pair's_order": {"agree": 1, "disagree": 0}}, "RPA against RPA+rSE": {"on_each_member's_sign": {"agree": 2, "disagree": 0}, "on_each_pair's_order": {"agree": 1, "disagree": 0}, "mean_difference": 0.12, "mean_absolute_difference_as_percent_of_the_mean_size": 7.6, "mean_absolute_difference_in_changes_between_members_as_percent_of_their_mean_size": 38.9}, "r²SCAN+rVV10 against RPA+rSE": {"on_each_member's_sign": {"agree": 2, "disagree": 0}, "on_each_pair's_order": {"agree": 1, "disagree": 0}, "mean_difference": -0.01, "mean_absolute_difference_as_percent_of_the_mean_size": 4.5, "mean_absolute_difference_in_changes_between_members_as_percent_of_their_mean_size": 38.9}, "rev-vdW-DF2 against RPA+rSE": {"on_each_member's_sign": {"agree": 2, "disagree": 0}, "on_each_pair's_order": {"agree": 1, "disagree": 0}, "mean_difference": 0.2, "mean_absolute_difference_as_percent_of_the_mean_size": 12.7, "mean_absolute_difference_in_changes_between_members_as_percent_of_their_mean_size": 50.0}, "RPBE-D3 against RPA+rSE": {"on_each_member's_sign": {"agree": 2, "disagree": 0}, "on_each_pair's_order": {"agree": 1, "disagree": 0}, "mean_difference": 0.155, "mean_absolute_difference_as_percent_of_the_mean_size": 9.9, "mean_absolute_difference_in_changes_between_members_as_percent_of_their_mean_size": 63.9}, "HSE06-D3 against RPA+rSE": {"on_each_member's_sign": {"agree": 2, "disagree": 0}, "on_each_pair's_order": {"agree": 1, "disagree": 0}, "mean_difference": -0.21, "mean_absolute_difference_as_percent_of_the_mean_size": 13.4, "mean_absolute_difference_in_changes_between_members_as_percent_of_their_mean_size": 66.7}, "ωB97M-V against RPA+rSE": {"on_each_member's_sign": {"agree": 2, "disagree": 0}, "on_each_pair's_order": {"agree": 1, "disagree": 0}, "mean_difference": -0.155, "mean_absolute_difference_as_percent_of_the_mean_size": 9.9, "mean_absolute_difference_in_changes_between_members_as_percent_of_their_mean_size": 25.0}}}]}